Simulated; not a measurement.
{"film": "amorphous In–Ga oxide (In:Ga = 2:1)", "defect": "two H in an oxygen vacancy", "series": "Pairs of H in oxygen vacancies in amorphous In–Ga oxide (In:Ga = 2:1), from site to site", "method": "Plane-wave PAW DFT in our DFT code, at the one k-point (¼, ¼, ¼) and at the film's own fixed lattice. r²SCAN found the structures, with the middle of a smooth cutoff at 330 eV in the searches and then at 540 eV. HSE06, DD-PBE0 and HISS are single points at those structures, at 510 eV. DD-PBE0 has 1/ε∞ = 0.259 of exact exchange, by the film's calculated ε∞, and HISS is a double range-separated hybrid. An even number of electrons was relaxed without spin, and then tested for a lower magnetic state in r²SCAN, but in the hybrids only at saddles with a narrow gap. \"HSE06, relaxed\" is no single point, but has each structure converged again in HSE06. At each charge DFT relaxed starting structures about the site, and for a full shell that stayed there a learned potential proposed more. The lowest form at the site was taken, which needn't be the lowest in the cell. Where hops were searched, it then settled, step by step, into any lower minimum that it reaches with its electrons kept, either over less than 0.2 eV or, if that minimum is no hop away, by a way no higher than its lowest hop. Values are for the settled form unless they say otherwise. At charge 0 only forms with both H on metals were searched, and others may lie lower. At +2, which was searched less widely, the pair is H₂, or one H on metal with a hydroxyl near it. A hop moves an O or H by over 1.5 Å to another site, or changes what an H is bonded to. It keeps any trapped electrons at every minimum and saddle on its way, and in r²SCAN has a barrier back of at least 0.15 eV. Its barrier is r²SCAN's highest saddle over the start, with no zero-point energy or correction for images. Where it has several, those within 0.1 eV of that one were tested too, and some lower ones, as where its prefactor is large. Its rate adds the waiting time over any of them that lengthens the wait by a quarter or more in some method. An untested one may still be the slowest. A rate is along that one way, and counts no time in any minimum but the start. A hop's end may fall further. A single hop may be undone, so these aren't the activation energies of diffusion. Climbing-image nudged elastic bands (NEBs) ran towards the likeliest neighbouring minima. A saddle was sought at each hump, and any that converged was relaxed down both sides, until saddles, or NEBs with no hump, joined the two ends, or a few rounds had run. The lowest hops found are given, with each sort of end in turn. Rates are from harmonic transition-state theory with quantum modes and no thermal expansion, times Skodje and Truhlar's tunnelling factor for a parabolic barrier. A prefactor is one saddle's rate divided by exp(−barrier/kT), so it includes the zero-point energy, which the barrier leaves out. Every method's rate has r²SCAN's prefactor, in which any other mode within 15 cm⁻¹ of zero counts as 15. The modes are the whole cell's, at the lower cutoff. Structures and charges are r²SCAN's. In, Ga and Zn count as bonded to O within 2.65, 2.35 and 2.5 Å, and to H within 2.45, 2.2 and 2.25. A bond to O is broken or made if it passes that by 0.15 Å on both sides. Coordinates are in Å from the O, the vacant site, the H or the middle of two H.", "film's_making": "The film is modelled by 8 cubic, periodic and stoichiometric cells of 180 atoms, with no surface and no hydrogen of their own. A learned potential cooled each from a melt, at 10 K/ps from 1,900 to 700 K, at no pressure. r²SCAN relaxed the cells to zero pressure, though a cube keeps a shear stress of about 1 GPa, and aged them: it put a vacancy (neutral, and +2) or a proton at each O, or a hydride beside each metal atom, relaxed, undid that and relaxed again, and kept any form that was over 0.04 eV lower with no O–O or metal–metal bond. A wider search can still find lower ones. A sputtered or ALD film isn't made so, and its structure may differ.", "known_errors": "At 34 sites r²SCAN's search was repeated with twice the effort and another seed. Of their 50 lowest barriers, 37 stayed within 0.05 eV. The rest moved by a median of 24%, and three several-fold, mostly as the defect began in another form. At the full cutoff and with opposite finite differences, 12 hops' r²SCAN prefactors moved by 0.08 of a decade (root mean square; 20%), but the harmonic approximation itself wasn't tested. Converged again in cells eight times as large, in r²SCAN at the lower cutoff, 61 barriers moved by 0.10 eV (root mean square; 12% of their mean), and most where the defect rearranges the film widely. Nine more had saddles whose filled level lay over r²SCAN's conduction edge or within 0.3 eV of it, and at least four of those ionised. Even with their electrons kept at the defect, the nine fell by 25% on average (17% in HSE06 at those structures), and two by over 75%. At the same structures, 31 r²SCAN barriers differed in VASP by 0.05 eV (root mean square; 6%). Against the RPA at the same structures, 36 barriers of defects with H were on average 12% lower in r²SCAN, and 7 to 8% in HSE06 and DD-PBE0, while HISS's scattered by 12%. For 24 of bare vacancies, the root mean square difference was 5% in HSE06 and DD-PBE0, 10% in r²SCAN and 14% in HISS.", "lab_check": "We found no measured barrier or rate that is known to be this defect's, so these values are unchecked. Models of films' anneals and transistors' drift that were built on like calculations have missed their tests against measurements.", "cell": {"atoms": "In48 Ga24 O108", "side_Å": 13.19, "film's_density_g/cm³": 6.44}, "site": "cell 4, site 80 (In2Ga), an O that was chosen at random, apart from its cell's others", "charges": [{"charge": "0", "start": {"vacant_O_site_in_the_perfect_film": {"its_metals_(and_how_many_O_each_has)": "Ga at 1.85 Å (4 O), In at 2.07 Å (6 O), In at 2.11 Å (6 O)", "Bader_charge_e": -1.3, "electron's_potential_energy_over_the_mean_at_O_eV": 0.09}, "hydrogen_is": "two H on metals", "hydrogen": [{"nearest_O_Å": 2.436, "its_metals": "In at 1.72 Å (4 O)", "other_H_Å": 2.633, "Bader_charge_e": -0.33}, {"nearest_O_Å": 2.669, "its_metals": "Ga at 1.65 Å (3 O), In at 2.03 Å (4 O)", "other_H_Å": 2.633, "Bader_charge_e": -0.48}]}, "search": "61 relaxations at neighbouring places, 28 NEBs and 32 saddles", "ionising": "It can give electrons to the conduction band, as it becomes one H on metal and a hydroxyl. In r²SCAN the lowest such way found has its top 2.33 eV over the start. That is only an upper bound, and has no rate, since the band lies well over its true edge at this k-point.", "hops": [{"hop": "from two H on metals to one H on metal and a hydroxyl", "saddles_on_the_way": 1, "H_moves_Å": [1.97, 0.22], "film's_change": {"furthest_move": "O by 0.80 Å", "move_over_0.5_Å": "1 O", "bonds_broken": "1 In–O"}, "saddle": {"its_unstable_mode_moves_most": "H", "hydrogen": [{"nearest_O_Å": 1.446, "next_O_Å": 2.81, "between_those_O_Å": 3.09, "nearest_O's_metals": "Ga at 1.81 Å (4 O), In at 2.21 Å (6 O), In at 2.32 Å (6 O)", "its_metals": "In at 1.82 Å (3 O)", "other_H_Å": 3.158, "Bader_charge_e": 0.03}, {"nearest_O_Å": 2.679, "its_metals": "Ga at 1.65 Å (3 O), In at 2.01 Å (4 O)", "other_H_Å": 3.158, "Bader_charge_e": -0.49}], "atoms_within_3.5_Å_of_the_moving_H_xyz": "H 0.00 0.00 0.00; O -0.40 -1.31 0.46; In -0.86 1.28 -0.98; Ga -0.84 -0.93 2.18; In -1.04 -2.08 -1.51; O -1.95 -0.28 -2.01; O 1.30 -1.90 -1.69; In 2.36 -0.14 -1.84; O 0.67 -0.27 2.91; In 1.32 -2.85 0.22; H 0.96 0.84 -2.89; O -2.48 2.05 0.12; O 2.97 -1.21 0.77; O 2.99 1.36 -0.53; O -2.17 0.22 2.72", "imaginary_wavenumber_cm⁻¹": 1007}, "end": {"hydrogen_is": "one H on metal and a hydroxyl", "hydrogen": [{"nearest_O_Å": 0.993, "next_O_Å": 2.65, "between_those_O_Å": 2.83, "nearest_O's_metals": "Ga at 1.85 Å (4 O), In at 2.29 Å (6 O), In at 2.55 Å (7 O)", "other_H_Å": 3.666, "Bader_charge_e": 0.51}, {"nearest_O_Å": 2.617, "its_metals": "Ga at 1.63 Å (3 O), In at 2.06 Å (4 O)", "other_H_Å": 3.666, "Bader_charge_e": -0.48}], "trapped_electrons": {"of_the_highest_filled_level": "In with 3 O has 33% (and gains 1.02 e)"}}, "end_over_the_start_eV": {"r²SCAN": 0.33, "HSE06": 0.25, "DD-PBE0": 0.27, "HISS": 0.4}, "barrier_eV": {"r²SCAN": 0.88, "HSE06": 0.88, "DD-PBE0": 0.89, "HISS": 0.99}, "barrier's_range_across_methods": {"eV": 0.11, "percent_of_their_mean": 12}, "repeats": [{"method": "Exact exchange with RPA correlation in our DFT code, on r²SCAN's orbitals, with a screening cutoff of 200 eV and at the same k-point and structures. The program warns of so coarse a mesh, but in one InGaZnO₄ cell a 2×2×2 one moved a level and two barriers by under 0.01 eV (about 1% of a barrier).", "barrier_eV": 0.98}], "zero-point_change_eV": -0.03, "rates": {"100 °C": {"prefactor_THz": 24.0, "log10_of_the_rate_per_second": {"r²SCAN": 1.5, "HSE06": 1.5, "DD-PBE0": 1.3, "HISS": 0.0}, "range_in_decades": 1.5, "H's_rate_over_D's": 2.5}, "250 °C": {"prefactor_THz": 13.0, "log10_of_the_rate_per_second": {"r²SCAN": 4.7, "HSE06": 4.6, "DD-PBE0": 4.5, "HISS": 3.6}, "range_in_decades": 1.1, "H's_rate_over_D's": 1.9}, "400 °C": {"prefactor_THz": 10.0, "log10_of_the_rate_per_second": {"r²SCAN": 6.4, "HSE06": 6.4, "DD-PBE0": 6.3, "HISS": 5.6}, "range_in_decades": 0.9, "H's_rate_over_D's": 1.7}}, "notes": ["At the end, in r²SCAN, the highest filled level lies over the conduction edge or within 0.3 eV of it, so in a larger cell the band may take its electrons."]}, {"hop": "H moves among the metals", "saddles_on_the_way": 1, "H_moves_Å": [1.98, 2.71], "film's_change": {"furthest_move": "In by 0.52 Å", "move_over_0.5_Å": "1 In", "bonds_broken": "1 In–O"}, "saddle": {"its_unstable_mode_moves_most": "H", "hydrogen": [{"nearest_O_Å": 2.623, "its_metals": "In at 1.82 Å (4 O), In at 2.01 Å (5 O)", "other_H_Å": 2.644, "Bader_charge_e": -0.44}, {"nearest_O_Å": 2.659, "its_metals": "In at 1.92 Å (4 O)", "other_H_Å": 2.644, "Bader_charge_e": -0.45}], "atoms_within_3.5_Å_of_the_moving_H_xyz": "H 0.00 0.00 0.00; In -1.66 -0.87 -0.40; Ga 0.62 2.10 0.40; H 0.61 0.56 2.51; O -1.98 1.20 -1.30; O 0.84 2.19 -1.36; O -2.23 -0.64 1.63; O -0.97 2.46 1.31; O 1.53 -0.27 -2.68; In -1.19 0.70 2.79; In -0.46 1.39 -2.77; O -1.30 -2.94 0.30; O 2.12 -2.43 -0.44; In 2.30 -0.53 2.46; O 3.34 0.42 0.76; O -0.61 -2.52 -2.30; O 1.24 -2.33 2.26", "imaginary_wavenumber_cm⁻¹": 226}, "end": {"hydrogen_is": "two H on metals", "hydrogen": [{"nearest_O_Å": 2.528, "its_metals": "Ga at 1.75 Å (3 O), In at 2.11 Å (5 O), In at 2.30 Å (4 O)", "other_H_Å": 3.241, "Bader_charge_e": -0.51}, {"nearest_O_Å": 2.539, "its_metals": "In at 1.79 Å (4 O), In at 2.25 Å (6 O)", "other_H_Å": 3.241, "Bader_charge_e": -0.42}]}, "end_over_the_start_eV": {"r²SCAN": 0.74, "HSE06": 0.73, "DD-PBE0": 0.73, "HISS": 0.76}, "barrier_eV": {"r²SCAN": 1.0, "HSE06": 0.98, "DD-PBE0": 0.98, "HISS": 1.02}, "barrier's_range_across_methods": {"eV": 0.04, "percent_of_their_mean": 4}, "zero-point_change_eV": -0.05, "rates": {"100 °C": {"prefactor_THz": 41.0, "log10_of_the_rate_per_second": {"r²SCAN": 0.1, "HSE06": 0.4, "DD-PBE0": 0.3, "HISS": -0.1}, "range_in_decades": 0.5, "H's_rate_over_D's": 1.8}, "250 °C": {"prefactor_THz": 27.0, "log10_of_the_rate_per_second": {"r²SCAN": 3.8, "HSE06": 4.0, "DD-PBE0": 4.0, "HISS": 3.6}, "range_in_decades": 0.3, "H's_rate_over_D's": 1.5}, "400 °C": {"prefactor_THz": 22.0, "log10_of_the_rate_per_second": {"r²SCAN": 5.8, "HSE06": 6.0, "DD-PBE0": 6.0, "HISS": 5.7}, "range_in_decades": 0.3, "H's_rate_over_D's": 1.4}}}, {"hop": "from two H on metals to one H on metal and a hydroxyl", "saddles_on_the_way": 1, "H_moves_Å": [0.34, 2.13], "film's_change": {"furthest_move": "O by 0.58 Å", "move_over_0.5_Å": "1 O and 1 In", "bonds_broken": "1 In–O"}, "saddle": {"its_unstable_mode_moves_most": "H", "hydrogen": [{"nearest_O_Å": 2.541, "its_metals": "In at 1.77 Å (4 O), In at 2.09 Å (4 O)", "other_H_Å": 3.221, "Bader_charge_e": -0.4}, {"nearest_O_Å": 1.387, "next_O_Å": 2.64, "between_those_O_Å": 3.04, "nearest_O's_metals": "In at 2.11 Å (5 O), In at 2.13 Å (5 O)", "its_metals": "Ga at 1.83 Å (3 O), In at 2.06 Å (4 O)", "other_H_Å": 3.221, "Bader_charge_e": -0.08}], "atoms_within_3.5_Å_of_the_moving_H_xyz": "H 0.00 0.00 0.00; O 1.35 0.11 -0.32; Ga -1.28 1.30 -0.13; In -0.14 -0.97 1.81; O -0.17 2.55 0.68; In 1.74 1.71 1.03; O -1.27 1.51 -1.96; O 0.84 0.67 2.68; O 1.65 -2.22 1.12; In 0.99 -1.50 -2.40; O -0.08 -2.88 -1.22; H -1.64 0.12 2.77; In 3.15 -0.96 -0.05; O -1.06 -2.84 1.54", "imaginary_wavenumber_cm⁻¹": 1331}, "end": {"hydrogen_is": "one H on metal and a hydroxyl", "hydrogen": [{"nearest_O_Å": 2.595, "its_metals": "In at 1.76 Å (4 O), In at 2.34 Å (4 O)", "other_H_Å": 4.238, "Bader_charge_e": -0.37}, {"nearest_O_Å": 0.972, "next_O_Å": 2.68, "between_those_O_Å": 2.86, "nearest_O's_metals": "In at 2.11 Å (5 O), In at 2.14 Å (5 O)", "other_H_Å": 4.238, "Bader_charge_e": 0.51}], "trapped_electrons": {"of_the_highest_filled_level": "Ga with 3 O has 18% (and gains 0.58 e), In with 4 O has 16% (and gains 0.62 e)", "closest_of_those_metals": "Ga–In at 2.87 Å, against 3.41 in the perfect film"}}, "end_over_the_start_eV": {"r²SCAN": 0.57, "HSE06": 0.51, "DD-PBE0": 0.53, "HISS": 0.68}, "barrier_eV": {"r²SCAN": 1.4, "HSE06": 1.48, "DD-PBE0": 1.5, "HISS": 1.73}, "barrier's_range_across_methods": {"eV": 0.33, "percent_of_their_mean": 22}, "zero-point_change_eV": -0.09, "rates": {"100 °C": {"prefactor_THz": 340.0, "log10_of_the_rate_per_second": {"r²SCAN": -4.4, "HSE06": -5.4, "DD-PBE0": -5.8, "HISS": -8.9}, "range_in_decades": 4.4, "H's_rate_over_D's": 4.5}, "250 °C": {"prefactor_THz": 87.0, "log10_of_the_rate_per_second": {"r²SCAN": 0.4, "HSE06": -0.3, "DD-PBE0": -0.6, "HISS": -2.7}, "range_in_decades": 3.2, "H's_rate_over_D's": 2.3}, "400 °C": {"prefactor_THz": 53.0, "log10_of_the_rate_per_second": {"r²SCAN": 3.2, "HSE06": 2.7, "DD-PBE0": 2.5, "HISS": 0.8}, "range_in_decades": 2.5, "H's_rate_over_D's": 1.9}}, "notes": ["At the end, relaxing in HSE06 led to another structure, with a move of 1.3 Å, so that has no value."]}], "notes": ["At the start, relaxing in HSE06 led to another structure, with a move of 0.8 Å, so that has no value."]}], "note_on_the_runs": "A run of rough relaxations has up to four, with the time of all and the steps of the longest.", "run_times": ["rough r²SCAN relaxations of a search, in our DFT code, 16 runs (181 atoms): 272 to 833 s each on 8 vCPUs (AMD EPYC, Intel Xeon).", "rough r²SCAN bands, with their saddles and descents, in our DFT code, 28 runs (181 atoms): 105 to 3,638 s each on 8 vCPUs (AMD EPYC, Intel Xeon).", "r²SCAN saddle search and single point, in our DFT code, 4 runs (181 atoms): 218 to 632 s each on 8 vCPUs (AMD EPYC).", "single points in HSE06, DD-PBE0, HISS, with the search for lower states, in our DFT code, 6 runs (181 atoms): 43 to 110 s each on one H100.", "HSE06 saddle search and single point, in our DFT code, 3 runs (181 atoms): 32 to 33 s each on one H100.", "r²SCAN relaxation and single point, in our DFT code, 3 runs (181 atoms): 205 to 379 s each on 8 vCPUs (AMD EPYC, Intel Xeon).", "HSE06 relaxation and single point, in our DFT code, 3 runs (181 atoms): 25 to 36 s each on one H100.", "the whole cell's rough r²SCAN force constants, by finite differences, in our DFT code, 4 runs (181 atoms): 241 to 283 s each on one H100.", "single point with r²SCAN, then the RPA, in our DFT code, 2 runs (181 atoms): 322 to 327 s each on one H100."]}